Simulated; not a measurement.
{"formula": "CaIr2GaP", "space_group": "P4/nmm", "property": "plasma frequency and Fermi velocity", "method": {"name": "r²SCAN", "program": "The DFT code and BoltzTraP2 26.3.1", "known_error": "In our tests on 28 metals, its plasma frequencies missed the measured ones by 13% in the median and were mostly too high, most of all in the magnets Fe and FeSn, at 1.7 and 2.6 times the measured."}, "notes": ["BoltzTraP2 interpolated the bands from 765 irreducible k-points. The sums over the Fermi surface are at 300 K, without spin–orbit coupling. The plasma frequency is Drude's, unscreened. All electrons are taken to have one mean free path λ, which isn't calculated. Correlations that make electrons heavier are left out."], "structure": {"origin_choice": 2, "cell": {"a": 4.019, "c": 10.367}, "sites": [["Ca", "2c", 0.25, 0.25, 0.2473], ["Ir", "2a", 0.75, 0.25, 0], ["Ir", "2c", 0.25, 0.25, 0.6512], ["Ga", "2b", 0.75, 0.25, 0.5], ["P", "2c", 0.25, 0.25, 0.8722]], "relaxed_in": "r²SCAN", "starting_structure": "a guess, made by putting other elements into another crystal's structure, and relaxing or resizing it with learned potentials"}, "values": {"plasma_frequency_eV": 4.35, "rms_fermi_velocity_1e5_m_per_s": 5.7, "resistivity_times_mean_free_path_1e-16_ohm_m2": 15.6, "lowest_plasma_frequency_eV": 4.28, "highest_plasma_frequency_eV": 4.39, "resistivity_times_mean_free_path_along_best_axis_1e-16_ohm_m2": 14.5, "resistivity_times_mean_free_path_along_worst_axis_1e-16_ohm_m2": 18.3}, "ground_state": {"method": "r²SCAN", "program": "dft", "energy_above_hull_meV_per_atom": 3, "magnetic_order": "none"}, "notes_on_the_results": {"notes": ["The plasma frequency is 4.39 eV in the ab plane and 4.28 along c, with a root mean square of 4.35. On their own k-mesh, these sums have 0.37 states per eV and atom at the Fermi level.", "The resistivity times λ is 14.5 × 10⁻¹⁶ Ω m² in the ab plane and 18.3 along c, with a harmonic mean of 15.6."]}, "run_times": {"this_property": ["r²SCAN single point with band energies (10 atoms, 256 k-points, bands at 56 k-points): 12 s on 4 vCPUs (AMD EPYC).", "r²SCAN single point with band energies, 6 runs (10 atoms, 256 k-points): from 8 s (bands at 135 k-points) to 18 s (bands at 765 k-points) on 16 vCPUs (AMD EPYC), summing to 70 s.", "BoltzTraP2, band interpolation and Boltzmann transport, 4 runs (10 atoms, 6 bands): from 5 s (56 irreducible k-points) to 8 s (765 irreducible k-points) on 4 vCPUs (Intel Xeon), summing to 24 s.", "Together these used 21 vCPU-minutes."]}}